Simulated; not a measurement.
{"material": "Pnma MoO₃(100) on Cmc2₁ Bi₂SiO₅(100)", "family": "junctions of semiconductors and insulators", "design": {"substrate": "Bi2SiO5", "film": "MoO3", "fit": 1}, "method": "One abrupt interface between two stoichiometric slabs in vacuum, at 0 K, with the film strained to the substrate. Indices are on the axes of each space group's standard setting. Each crystal was relaxed beforehand in r²SCAN+rVV10 in VASP. The learned potential PET-MAD ranked its faces and endings, and with D3 chose the arrangement, and but for magnetic metals and some other magnets set the film's thinning and inner displacements and each slab's far face, which DFT holds as they are. r²SCAN+rVV10 in our DFT code (PAW, 480 eV, dipole correction) relaxed up to 6 Å on each side of the interface, and the same atoms of each slab alone, for up to three pairs of endings. The values are those of the pair with the highest work of separation less the cost of its two cuts, which is the potential's less what the bare slabs gain in DFT. That pair's bare substrate is then looked up in a table, made once beforehand, of the slabs that this library's calculations relaxed for the same cut of that face. The lowest in the same cell and on the same k-mesh is taken, unless one on another mesh, or in a smaller cell that tiles this one, is clearly lower. Any with more paired anions is passed over. The table's slab is run as it stands, in this cell and on this k-mesh, and here it's 0.13 J/m² lower than the search's own. So the work of separation, the substrate's bare levels and the dipole are that slab's. The bare film is the search's own, and may not be its lowest. The film is then joined to that slab again, as it is wherever under 0.5 J/m² of work is left. On that build the new cell ends within 0.05 J/m² of the first, so the first is reported, with none of its values from that build. The field that carries the joined cell's band edges to the interface is still fitted with the search's own slab. Band edges are those of the unstrained bulk crystals in HSE06, plus any spin–orbit shift, lined up by the atoms' potentials in each slab's middle, and followed to the interface along any field there. The spin–orbit shifts of Bi₂SiO₅ are HSE06's own, on that build. They're how far the whole zone's edges move, against the mean potential, when the coupling is turned on. The spin–orbit shifts of MoO₃ are from r²SCAN in VASP.", "check_against_measurements": {"summary": "The valence offsets were compared with published measurements on 103 pairs, whatever face was measured, and the conduction offsets on 40, many of them derived from measured gaps. They were 0.91 and 0.93 eV off (root mean square). Half of the valence offsets were within 0.38 eV, but 19 missed by over 1 eV, and the worst by 3.9 eV. Sorted afterwards, those with a face that is said to be made neutral by a partly filled plane, or with a warning of a field, did no better than predicting no change, and those with a gap of over 6 eV were about 1.2 eV off. The work and the dipole are unchecked. About a fifth of the library was added after this comparison: most of its magnets, ordered alloys and semimetals, every crystal of over 24 atoms, and those with Pr, Nd or a noble gas.", "properties": {"valence offset": {"bar": "missed, with a mean error in a change of 0.92 eV, against a bar of 0.35 and 1.76 for predicting no change", "least_change_taken_as_resolved": "0.95 eV"}, "conduction offset": {"bar": "missed, with a mean error in a change of 0.70 eV, against a bar of 0.35 and 1.42 for predicting no change", "least_change_taken_as_resolved": "0.95 eV"}}}, "known_limit": "Our DFT code often warns that a k-mesh, which is shifted off Γ, lacks the crystal's symmetry. For 107 bulk crystals with that warning, the HSE06 gaps were within 0.1 eV of VASP's. Its effect on the slabs is untested.", "warnings": ["Nothing tests how far the two crystals would react in time, or whether this interface could be grown. Other faces, endings or oxygen contents can give very different values."], "caution": "Some of these results are doubtful; see the notes after them.", "substrate": {"formula": "Bi2SiO5", "space_group": "Cmc2_1", "lattice_lengths_A": [15.134, 5.467, 5.31], "face": "(100)", "cells_in_the_ending": 1, "outer_planes_before_relaxing": "O₂, Bi₂ at 1.3 Å, O₂ at 2.4 Å (the cut goes through a plane of O₄, and leaves it partly filled, with O₂)", "on_the_relaxed_bare_face": "each element's outermost atom lies at a depth of 0.0 Å for O, 0.4 Å for Bi and 3.7 Å for Si", "hse06_gap_eV": 3.65, "r2scan_rvv10_gap_without_spin_orbit_coupling_eV": 3.26, "spin_orbit_coupling_included": true, "bare_ionisation_energy_eV": null, "bare_electron_affinity_eV": null}, "film": {"formula": "MoO3", "space_group": "Pnma", "lattice_lengths_A": [13.616, 3.687, 3.901], "face": "(100)", "cells_in_the_ending": 1, "outer_planes_before_relaxing": "O, MoO at 1.8 Å, O at 2.2 Å", "on_the_relaxed_bare_face": "each element's outermost atom lies at a depth of 0.0 Å for O and 1.7 Å for Mo", "note": "The lattice lengths are the unstrained crystal's, and the bare levels the strained film's.", "hse06_gap_eV": 3.2, "r2scan_rvv10_gap_without_spin_orbit_coupling_eV": 2.25, "spin_orbit_coupling_included": true, "bare_ionisation_energy_eV": 9.44, "bare_electron_affinity_eV": 6.23}, "fit": "2 cells of MoO₃(100) on 1 of Bi₂SiO₅(100), with [01-1] along [001], in 29.0 Å² and 96 atoms; the film is strained by +3.7% and −2.7% in the plane and −1.0% along its normal", "values": {"valence_offset_eV": -1.73, "conduction_offset_eV": -2.18, "work_of_separation_J_per_m2": null, "shortest_distance_across_A": 2.73, "interface_dipole_eV": null, "alignment": "staggered (type II), with the lower conduction edge in MoO₃ and the higher valence edge in Bi₂SiO₅"}, "standard_errors": {"valence_offset_eV": 0.2, "conduction_offset_eV": 0.2, "work_of_separation_J_per_m2": null, "shortest_distance_across_A": 0.1, "interface_dipole_eV": null}, "definitions": {"valence_offset_eV": "The film's valence edge less the substrate's.", "conduction_offset_eV": "The film's conduction edge less the substrate's.", "work_of_separation_J_per_m2": "The energy to part the interface into two relaxed slabs, with the film still strained.", "shortest_distance_across_A": "The shortest distance between an atom of the substrate and one of the film.", "interface_dipole_eV": "How far joining raises the film's levels against the substrate's, from where a common vacuum level puts them.", "standard_errors": "Rough allowances for tied endings or joined cells, a field in a slab, charge in r²SCAN's bands or a semimetal's gap on the k-mesh. They aren't statistical, and leave out the method's own error."}, "search": ["Bi₂SiO₅ ends, before relaxing and in one cell of its face, in O₂, Bi₂ at 1.3 Å, O₂ at 2.4 Å (the cut goes through a plane of O₄, and leaves it partly filled, with O₂)", "MoO₃ ends, before relaxing and in one cell of its face, in O, MoO at 1.8 Å, O at 2.2 Å"], "other_endings": [], "bonding": "shortest distance across 2.73 Å (O–Bi, the film's atom first); contacts within 1.17 times their covalent radii and 0.7 Å of both atoms' shortest: none", "structure": {"cell_A": [[5.31, 0.0, 0.0], [0.0, 5.467, 0.0], [0.0, 0.0, 57.6]], "symbols": "O O Bi Bi O O Si Si O O O O Bi Bi O O O O Bi Bi O O Si Si O O O O Bi Bi O O O O Bi Bi O O Si Si O O O O Bi Bi O O O Mo O O O O Mo O O Mo O O O O Mo O O Mo O O O O Mo O O Mo O O O O Mo O O Mo O O O O Mo O O Mo O O O O Mo O", "substrate_atoms": 48, "positions_from_the_learned_potential_A": [[1.68, 4.93, 6.96], [4.33, 0.54, 6.96], [5.23, 4.47, 7.95], [2.58, 1.0, 7.95], [3.15, 4.85, 9.39], [0.5, 0.62, 9.39], [0.27, 1.76, 10.5], [2.92, 3.71, 10.5], [4.14, 2.57, 10.29], [1.48, 2.9, 10.29], [0.34, 1.19, 12.01], [2.99, 4.29, 12.01], [2.68, 1.21, 13.02], [0.02, 4.26, 13.02], [4.11, 0.05, 14.31], [1.45, 5.41, 14.31], [1.45, 2.68, 14.32], [4.11, 2.79, 14.32], [0.02, 1.52, 15.6], [2.68, 3.94, 15.6], [3.05, 1.78, 16.71], [0.39, 3.68, 16.71], [0.28, 4.49, 18.1], [2.94, 0.98, 18.1], [4.18, 5.34, 18.1], [1.52, 0.13, 18.1], [0.39, 3.68, 19.49], [3.05, 1.78, 19.49], [2.68, 3.94, 20.59], [0.02, 1.52, 20.59], [4.11, 2.79, 21.87], [1.45, 2.68, 21.87], [1.45, 5.41, 21.89], [4.11, 0.05, 21.89], [0.02, 4.26, 23.17], [2.68, 1.21, 23.17], [3.01, 4.28, 24.13], [0.35, 1.19, 24.14], [0.29, 1.76, 25.66], [2.94, 3.72, 25.66], [4.16, 2.58, 25.85], [1.5, 2.9, 25.85], [0.52, 0.6, 26.74], [3.18, 4.88, 26.74], [2.56, 1.01, 28.24], [5.22, 4.47, 28.25], [4.4, 0.64, 29.15], [1.75, 4.83, 29.14], [3.36, 2.61, 50.64], [3.44, 2.52, 48.98], [4.68, 1.28, 48.72], [1.98, 1.31, 48.5], [0.65, 5.41, 46.61], [3.28, 5.45, 46.4], [4.46, 4.17, 46.14], [4.56, 4.1, 44.47], [4.56, 1.36, 43.89], [4.48, 1.45, 42.22], [0.57, 5.39, 41.96], [3.28, 5.38, 41.74], [4.64, 1.27, 39.87], [2.04, 1.26, 39.65], [3.42, 5.18, 39.4], [3.35, 5.26, 37.73], [3.35, 2.53, 37.15], [3.41, 2.46, 35.49], [4.68, 1.26, 35.19], [1.99, 1.22, 34.99], [0.61, 5.35, 32.95], [3.22, 5.37, 32.62], [4.51, 4.18, 32.5], [4.64, 3.87, 30.86], [0.7, 5.34, 50.64], [0.79, 5.25, 48.98], [2.02, 4.01, 48.72], [4.63, 4.04, 48.5], [3.31, 2.68, 46.61], [0.62, 2.71, 46.4], [1.81, 1.43, 46.14], [1.9, 1.36, 44.47], [1.9, 4.1, 43.89], [1.83, 4.18, 42.22], [3.23, 2.65, 41.96], [0.63, 2.64, 41.74], [1.98, 4.0, 39.87], [4.7, 4.0, 39.65], [0.77, 2.44, 39.4], [0.69, 2.53, 37.73], [0.69, 5.27, 37.15], [0.75, 5.2, 35.49], [1.97, 3.95, 35.18], [4.58, 4.03, 34.99], [3.26, 2.62, 32.99], [0.56, 2.62, 32.93], [1.84, 1.5, 32.51], [1.85, 1.62, 30.84]], "relaxed_positions_A": [[1.68, 4.93, 6.96], [4.33, 0.54, 6.96], [5.23, 4.47, 7.95], [2.58, 1.0, 7.95], [3.15, 4.85, 9.39], [0.5, 0.62, 9.39], [0.27, 1.76, 10.5], [2.92, 3.71, 10.5], [4.14, 2.57, 10.29], [1.48, 2.9, 10.29], [0.34, 1.19, 12.01], [2.99, 4.29, 12.01], [2.68, 1.21, 13.02], [0.02, 4.26, 13.02], [4.11, 0.05, 14.31], [1.45, 5.41, 14.31], [1.45, 2.68, 14.32], [4.11, 2.79, 14.32], [0.02, 1.52, 15.6], [2.68, 3.94, 15.6], [3.05, 1.78, 16.71], [0.39, 3.68, 16.71], [0.28, 4.49, 18.1], [2.94, 0.98, 18.1], [4.18, 5.34, 18.1], [1.52, 0.13, 18.1], [0.39, 3.68, 19.49], [3.05, 1.78, 19.49], [2.68, 3.94, 20.59], [0.02, 1.52, 20.59], [4.11, 2.79, 21.87], [1.45, 2.68, 21.87], [1.45, 5.41, 21.89], [4.11, 0.05, 21.89], [0.02, 4.26, 23.17], [2.68, 1.21, 23.17], [2.98, 4.28, 24.17], [0.32, 1.18, 24.17], [0.26, 1.75, 25.68], [2.92, 3.71, 25.68], [4.14, 2.58, 25.89], [1.49, 2.88, 25.89], [0.49, 0.61, 26.8], [3.14, 4.85, 26.8], [2.54, 1.0, 28.25], [5.2, 4.45, 28.25], [4.34, 0.59, 29.21], [1.69, 4.87, 29.21], [3.37, 2.66, 50.46], [3.46, 2.57, 48.8], [4.69, 1.33, 48.55], [1.99, 1.36, 48.32], [0.66, 5.46, 46.43], [3.29, 5.5, 46.22], [4.47, 4.22, 45.96], [4.57, 4.15, 44.29], [4.57, 1.41, 43.71], [4.49, 1.5, 42.04], [0.59, 5.44, 41.79], [3.29, 5.43, 41.56], [4.65, 1.32, 39.7], [2.06, 1.31, 39.47], [3.44, 5.23, 39.22], [3.36, 5.31, 37.55], [3.36, 2.58, 36.97], [3.45, 2.5, 35.31], [4.68, 1.26, 35.06], [2.0, 1.22, 34.83], [0.62, 5.37, 32.9], [3.21, 5.4, 32.56], [4.48, 4.18, 32.5], [4.61, 3.83, 30.86], [0.72, 5.39, 50.46], [0.8, 5.3, 48.8], [2.03, 4.06, 48.55], [4.64, 4.09, 48.32], [3.32, 2.73, 46.43], [0.63, 2.76, 46.22], [1.82, 1.48, 45.96], [1.91, 1.41, 44.29], [1.92, 4.15, 43.71], [1.84, 4.23, 42.04], [3.24, 2.7, 41.79], [0.64, 2.69, 41.56], [2.0, 4.05, 39.7], [4.71, 4.05, 39.47], [0.78, 2.49, 39.22], [0.71, 2.58, 37.55], [0.71, 5.32, 36.97], [0.79, 5.23, 35.31], [1.96, 3.93, 35.06], [4.57, 4.04, 34.81], [3.27, 2.64, 33.01], [0.56, 2.64, 32.89], [1.82, 1.49, 32.49], [1.88, 1.66, 30.82]], "largest_force_eV_per_A": 0.021}, "notes_on_the_results": {"warnings": ["Bi₂SiO₅'s bare levels, and so the dipole, are those of its partly filled plane, and may be far from a real surface's. So may the line-up, where the crystals hardly bond.", "Alone, the slab of Bi₂SiO₅ has rearranged, moving an atom of Bi by 2.3 Å. Its bare levels are that slab's, and the work is measured against it.", "The two joined cells are within 0.1 J/m² of each other, so either may form. The standard errors allow half of the differences between their values.", "The comparison with measurements had each search's own bare slabs and joined cell, so it doesn't test a work that is found this way.", "The comparison with measurements had no search of the whole zone, and took every spin–orbit shift from r²SCAN, so it doesn't test how the edges of Bi₂SiO₅ are found here."], "why_null": "Values of bare_ionisation_energy_eV, bare_electron_affinity_eV, work_of_separation_J_per_m2 and interface_dipole_eV that aren't known to be sound are left out."}, "run_times": ["structure search with the learned potential PET-MAD and D3 (96 atoms): 201 s on 16 vCPUs (AMD EPYC).", "r²SCAN+rVV10 potentials and edges of a bulk crystal in our DFT code, 2 runs (16 atoms): 6 s each on 16 vCPUs (AMD EPYC).", "HSE06 band edges of a bulk crystal in our DFT code, 2 runs (16 atoms): 13 to 21 s each on 16 vCPUs (AMD EPYC, Intel Xeon).", "r²SCAN+rVV10 relaxation of a slab in our DFT code, 3 runs (48 to 96 atoms): 71 to 424 s each on 16 vCPUs (AMD EPYC, Intel Xeon).", "r²SCAN+rVV10 single point of a slab in our DFT code, 3 runs (48 to 96 atoms): 15 to 85 s each on 16 vCPUs (AMD EPYC).", "r²SCAN+rVV10 single point of the table's slab in our DFT code (48 atoms): 26 s on 16 vCPUs (AMD EPYC).", "r²SCAN+rVV10 single point of a slab in our DFT code, 2 runs (96 atoms): 70 to 100 s each on 16 vCPUs (AMD EPYC).", "r²SCAN+rVV10 single point of a slab in our DFT code, 2 runs (48 atoms): 24 to 64 s each on 8 vCPUs (AMD EPYC, Intel Xeon).", "potentials and band edges of a bulk crystal in our DFT code, in r²SCAN+rVV10, 2 runs (16 atoms): 8 to 20 s each on 16 vCPUs (AMD EPYC, Intel Xeon).", "search of a film's placings with the learned potential PET-MAD and D3 (96 atoms): 56 s on 16 vCPUs (AMD EPYC).", "r²SCAN+rVV10 relaxation of a slab in our DFT code (96 atoms): 385 s on 16 vCPUs (AMD EPYC).", "HSE06 band edges of Bi₂SiO₅, at listed points and over the zone, in our DFT code (16 atoms): 19 s on 16 vCPUs (AMD EPYC).", "HSE06 band edges of Bi₂SiO₅ over the zone, without and with spin–orbit coupling, each started from r²SCAN, in our DFT code (16 atoms): 125 s on 16 vCPUs (Intel Xeon).", "HSE06 band edges of MoO₃, at listed points and over the zone, in our DFT code (16 atoms): 18 s on 16 vCPUs (Intel Xeon)."]}